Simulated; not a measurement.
{"series": "Adsorption of the compounds MMe3 on bare amorphous Al₂O₃", "what_changes": "the central atom M", "about": "These values are gathered from the members' own records, and the series may have further members that aren't given here. A pair of members is compared in the methods that have both. The methods disagree on it if two put it in opposite orders, each by more than any stated margin, and it's otherwise too close to tell if one is within that margin. Signs are counted likewise. A percentage is null where the mean size is within the margin. Agreement between methods doesn't show that they're right.", "quantities": [{"quantity": "adsorption energy, in eV", "methods_and_checks": ["Plane-wave PAW DFT, with one adsorbate in a periodic slab's cell. A learned potential proposed the poses, r²SCAN+rVV10 relaxed the best, and the other functionals took its lowest structure, which they relaxed again on metals and left as it was elsewhere, so another form may be lower in them. Each value is for the lowest structure found in which the adsorbate stays whole, counted from the clean slab and the free adsorbate, and is negative for binding. A member that reacted in every start, or in effect in its lowest structure, is missing. Reactions weren't searched for and no barrier was calculated, so a member with no remark on a lower product may be only metastable too. Members can also differ in their cell, as each one's coverage shows, and unlike surfaces in their slab's thickness and in how fully they're ended."], "members": [{"member": "AlMe3", "note": "0.9 per nm²; Al bonded to the surface's O at 1.80 Å; counted from the monomer, though its vapour can be largely dimers; the search also met a lower product of a reaction, at -3.16 eV in r²SCAN+rVV10; its class is unchecked against measurements. ", "r²SCAN+rVV10": -2.61, "rev-vdW-DF2": -2.33, "RPBE-D3": -2.25, "HSE06-D3": -2.68, "ωB97M-V": -2.54}, {"member": "GaMe3", "note": "0.9 per nm²; Ga bonded to the surface's O at 1.91 Å, with 1 Ga–C bond much stretched; the search also met a lower product of a reaction, at -2.38 eV in r²SCAN+rVV10; its class is unchecked against measurements; its own record has a doubt. ", "r²SCAN+rVV10": -1.92, "rev-vdW-DF2": -1.68, "RPBE-D3": -1.59, "HSE06-D3": -1.97, "ωB97M-V": -1.84}, {"member": "InMe3", "note": "0.9 per nm²; C bonded to the surface's Al at 2.02 Å, with 1 In–C bond much stretched; the search also met a lower product of a reaction, at -2.36 eV in r²SCAN+rVV10; its class is unchecked against measurements; its own record has a doubt. ", "rev-vdW-DF2": -1.61, "RPBE-D3": -1.52, "HSE06-D3": -1.86, "ωB97M-V": -1.73}]}]}